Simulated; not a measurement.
{"property": "how strain changes a point defect's energies", "host": "β-Si3N4", "formula": "Si3N4", "defect": "Hf on a site of Si", "symbol": "Hf_Si", "method": "Plane-wave PAW DFT, in a supercell of 168 sites with one k-point away from Γ, Gaussian smearing of 0.01 eV and no symmetry, at 0 K and without vibrations, dispersion or spin–orbit coupling. Each charge starts from its own lowest site, structure and spin, which a search of many sites, rebonded shapes and random moves had found in r²SCAN and HSE06, without strain and with an older build. HSE06 relaxed the atoms to 0.005 eV/Å without strain, and to 0.01 at each strain of the series. DD-r²SCAN and r²SCAN each moved the atoms again, without strain. Each method has its own lattice and elastic constants, and its cutoff's middle is 510 eV in HSE06, 570 eV in DD-r²SCAN and 570 eV in r²SCAN. DD-r²SCAN is a dielectric-dependent global hybrid on r²SCAN, whose 24.8% of exact exchange is the inverse of r²SCAN's optical permittivity. Each relaxed cell was searched for lower electronic states, with an open shell's net spin held. A strained one starts from the unstrained structure and magnetic order, so another form may come lower under strain. Dipoles come from the stress less the perfect supercell's, averaged over the defect's own symmetry. Charged formation energies have Kumagai and Oba's correction, with r²SCAN's static permittivity and its slope in the strain. Their dipoles take the band edge's own slope, in place of the program's estimated offset.", "known_error": "Against measurements, and as a share of their mean size, HSE06 missed the volumes of 12 dopants in Si, Ge, GaAs and diamond by 20% on average, the pressure shifts of 16 levels in Si, Ge, GaAs and InP by 19%, and the traceless dipoles of 6 defects in Si and diamond by 26%, with every clear sign right. Most of those levels' shifts are largely the band's own. No other host was checked, and so no oxide or nitride.", "definitions": "Strain and stress are positive in tension. The conventional cell's a lies along x and its b in the plane of x and y, and tensors are listed as xx, yy, zz, yz, xz and xy. The elastic dipole is minus the formation energy's slope in the strain, with the atoms' chemical potentials fixed. The relaxation volume is that energy's slope in the pressure, where 1 Å³ is 6.24 meV/GPa. It's the crystal's change of volume at a fixed number of sites. An atom's listed neighbours are only its nearest, and may leave out bonds that are over about a tenth longer. A charged defect's values depend on where its electrons go, and have the Fermi level tied to the valence band's top unless they name the conduction band. Where a strain splits either edge, dipoles and slopes take its mean, while the series takes the highest valence state and the lowest conduction one. Under biaxial strain the crystal is a film on the named plane with a free face, and under uniaxial stress a bar along the named direction with free sides, both by linear elasticity. Slopes are for the printed orientation under each equivalent plane or direction. The series takes at each sign the one that lowers the energy most, as if the defect could turn. Each charge is oriented and turned by itself, so the difference of two charges' printed slopes needn't be a level's. The values hold only for the printed form and its copies under the host's symmetry. Any form on an unlike site or along an unlike bond wasn't strained, though it can lie close in energy and have slopes of the other sign.", "notes": ["By the search it can also take the charge -2, at which it wasn't strained.", "All the methods share a supercell and k-point that needn't have the host's symmetry. Where an unpaired electron has nearly equal orbitals to choose from, that can pick one or turn the dipole."], "host_crystal": {"space_group": "P6_3/m", "a_b_c_Å": {"HSE06": [7.598, 7.598, 2.903], "DD-r²SCAN": [7.566, 7.566, 2.892], "r²SCAN": [7.605, 7.605, 2.906]}, "volume_per_atom_Å3": {"HSE06": 10.36, "DD-r²SCAN": 10.24, "r²SCAN": 10.4}, "bulk_modulus_GPa": {"HSE06": 257, "DD-r²SCAN": 269, "r²SCAN": 254}, "elastic_constants_in_HSE06_GPa": {"C11": 439, "C12": 199, "C13": 116, "C33": 571, "C44": 109, "C66": 120}, "band_gap_eV": {"HSE06": 5.78, "DD-r²SCAN": 7.01, "r²SCAN": 4.99}, "gap_under_pressure_meV_per_GPa": {"HSE06": 13.8, "DD-r²SCAN": 14.1, "r²SCAN": 14.4}, "dipole_to_add_per_unit_charge_for_the_conduction_band_in_HSE06_eV": [-4.3, -4.3, 21.1, 0.0, 0.0, 0.0]}, "states": [{"charge": 0, "net_spin_μB": 0, "structure_in_HSE06": {"point_group_within_0.1_Å": "m", "in_words": "One Hf has 4 N at 1.98 to 2.00 Å, and lies 0.15 Å from a site of Si, which in the perfect crystal has 4 neighbours at a mean 1.73 Å. The host's other largest moves are N by 0.31 Å and N by 0.31 Å.", "nearest_atoms_Å": ["Hf 0.00 0.00 0.00", "N 1.48 -1.32 0.00", "N -0.10 0.99 -1.71", "N -0.11 0.99 1.71", "N -1.60 -1.19 0.00"]}, "Bader_charges_and_volumes_in_HSE06": "Hf +2.45 e and 11.1 Å³; the perfect host's N -2.39 e and 15.7 Å³; the perfect host's Si +3.19 e and 3.2 Å³", "elastic_dipole_eV": {"HSE06": [15.7, 19.3, 24.2, 0.0, 0.0, -3.1], "DD-r²SCAN": [16.2, 20.1, 25.3, 0.0, 0.0, -3.2], "r²SCAN": [15.5, 19.1, 24.0, 0.0, 0.0, -3.0]}, "relaxation_volume_Å3": {"HSE06": 12.2, "DD-r²SCAN": 12.1, "r²SCAN": 12.2}, "slopes_of_the_formation_energy": {"meV_per_%_of_biaxial_strain": {"(0 0 1)": {"HSE06": -251, "DD-r²SCAN": -262, "r²SCAN": -250}}, "meV_per_%_of_strain_under_uniaxial_stress": {"[1 0 0], [1 1 0]": {"HSE06": -47, "DD-r²SCAN": -49, "r²SCAN": -47}, "[0 1 0]": {"HSE06": -124, "DD-r²SCAN": -128, "r²SCAN": -122}}}}, {"charge": -1, "net_spin_μB": 1, "structure_in_HSE06": {"point_group_within_0.04_Å": "m", "in_words": "One Hf has 4 N at 2.00 to 2.08 Å and 2 Si at 2.90 Å, and lies 0.30 Å from a site of Si, which in the perfect crystal has 4 neighbours at a mean 1.73 Å. The host's other largest moves are N by 0.38 Å and N by 0.37 Å. The largest moments, in μB, are 0.39 on Hf, 0.10 on Si and 0.10 on Si.", "nearest_atoms_Å": ["Hf 0.00 0.00 0.00", "N -0.62 -0.62 -1.80", "N -0.62 -0.62 1.80", "N 0.54 1.95 -0.01", "N 1.92 -0.81 0.00", "Si -1.95 -1.57 1.45", "Si -1.95 -1.57 -1.45"]}, "Bader_charges_and_volumes_in_HSE06": "Hf +2.16 e and 12.0 Å³", "elastic_dipole_eV": {"HSE06": [15.5, 22.9, 28.2, 0.0, 0.0, 5.1], "DD-r²SCAN": [16.1, 23.8, 29.4, 0.0, 0.0, 5.3], "r²SCAN": [15.5, 22.8, 27.8, 0.0, 0.0, 4.9]}, "relaxation_volume_Å3": {"HSE06": 13.7, "DD-r²SCAN": 13.6, "r²SCAN": 13.8}, "relaxation_volume_with_the_Fermi_level_at_the_conduction_band_Å3": {"HSE06": 11.5, "DD-r²SCAN": 11.4, "r²SCAN": 11.5}, "slopes_of_the_formation_energy": {"meV_per_%_of_biaxial_strain": {"(0 0 1)": {"HSE06": -269, "DD-r²SCAN": -280, "r²SCAN": -273}}, "meV_per_%_of_strain_under_uniaxial_stress": {"[1 0 0]": {"HSE06": -25, "DD-r²SCAN": -26, "r²SCAN": -27}, "[1 1 0]": {"HSE06": -167, "DD-r²SCAN": -173, "r²SCAN": -166}, "[0 1 0]": {"HSE06": -41, "DD-r²SCAN": -43, "r²SCAN": -44}}}}], "levels": [{"transition": "(0/-1)", "above_the_valence_band_eV": {"HSE06": 4.73, "DD-r²SCAN": 5.33, "r²SCAN": 4.08}, "growth_of_its_distance_from_the_valence_band_meV_per_GPa": {"HSE06": 9, "DD-r²SCAN": 9, "r²SCAN": 10}, "growth_of_its_distance_from_the_conduction_band_meV_per_GPa": {"HSE06": 5, "DD-r²SCAN": 5, "r²SCAN": 5}}], "agreement_of_the_methods": "Each of the defect's volumes and slopes has 3 methods. Of the 12 that aren't close to zero, they agree on every sign, and their range is a median 4% of the largest size. They agree on the order of the charges' volumes.", "series_in_HSE06": {"hydrostatic_pressure": {"volume_change_%": [-1.5, 0.0, 1.5], "pressure_GPa": [3.96, 0.0, -3.74], "band_gap_eV": [5.837, 5.784, 5.731], "charge_0": {"change_in_formation_energy_meV": [296, 0, -291], "mean_distance_from_Hf_to_its_4_nearest_N_Å": [1.979, 1.986, 1.993]}, "charge_-1": {"change_in_formation_energy_meV": [332, 0, -328], "mean_distance_from_Hf_to_its_4_nearest_N_Å": [2.02, 2.027, 2.035]}, "(0/-1)_above_the_valence_band_eV": [4.771, 4.735, 4.698]}, "biaxial_strain_on_(0 0 1)": {"strain_%": [-2.0, -1.0, 0.0, 1.0, 2.0], "stress_GPa": [-12.24, -6.02, 0.0, 5.8, 11.34], "volume_change_per_unit_strain": 1.59, "band_gap_eV": [5.433, 5.61, 5.784, 5.918, 5.763], "rise_of_the_valence_top_beyond_its_mean_slope_meV": [2, 1, 0, 1, 4], "charge_0": {"change_in_formation_energy_meV": [468, 243, 0, -258, -528], "mean_distance_from_Hf_to_its_4_nearest_N_Å": [1.975, 1.98, 1.986, 1.993, 2.0]}, "charge_-1": {"change_in_formation_energy_meV": [535, 269, 0, -271, -544], "mean_distance_from_Hf_to_its_4_nearest_N_Å": [2.014, 2.02, 2.027, 2.034, 2.041]}, "(0/-1)_above_the_valence_band_eV": [4.802, 4.761, 4.735, 4.722, 4.719]}, "uniaxial_stress_along_[1 0 0]_unless_another_is_named": {"strain_%": [-1.0, 0.0, 1.0], "stress_GPa": [-3.38, 0.0, 3.43], "volume_change_per_unit_strain": 0.46, "band_gap_eV": [5.732, 5.784, 5.831], "charge_0": {"direction": ["[1 0 0]", null, "[0 1 0]"], "change_in_formation_energy_meV": [42, 0, -130], "mean_distance_from_Hf_to_its_4_nearest_N_Å": [1.985, 1.986, 1.99]}, "charge_-1": {"direction": ["[1 0 0]", null, "[1 1 0]"], "change_in_formation_energy_meV": [22, 0, -169], "mean_distance_from_Hf_to_its_4_nearest_N_Å": [2.026, 2.027, 2.031]}, "(0/-1)_above_the_valence_band_eV": [4.714, 4.735, 4.695]}}, "run_times": ["HSE06 relaxation and search for lower states of the perfect supercell, in the DFT code (168 atoms): 25 s on one H200.", "HSE06 relaxation and search for lower states, in the DFT code, 2 runs (168 atoms): 23 to 27 s each on one H200.", "HSE06 relaxations and searches for lower states under strain of the perfect supercell, in the DFT code, 4 runs (168 atoms): 36 to 72 s each on one H200.", "HSE06 relaxations and searches for lower states under strain, in the DFT code, 2 runs (168 atoms): 128 to 147 s each on one H200.", "HSE06 relaxations and searches for lower states under strain of the perfect supercell, in the DFT code (168 atoms): 38 s on one H100.", "DD-r²SCAN relaxation and search for lower states of the perfect supercell, in the DFT code (168 atoms): 33 s on one H100.", "DD-r²SCAN relaxation and search for lower states, in the DFT code, 2 runs (168 atoms): 33 to 37 s each on one H200.", "r²SCAN relaxation and search for lower states of the perfect supercell, in the DFT code (168 atoms): 95 s on 8 vCPUs (AMD EPYC).", "r²SCAN relaxation and search for lower states, in the DFT code, 2 runs (168 atoms): 116 to 148 s each on 8 vCPUs (AMD EPYC)."]}